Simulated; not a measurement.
{"property": "local vibrational modes of a defect", "host": "zinc-blende InP", "formula": "InP", "defect": "a vacancy of P paired with an interstitial H", "symbol": "v_P–H_i", "charge": "0", "space_group_of_the_host": "F-43m", "series": ["Local modes of an interstitial H paired with another defect, in zinc-blende InP", "Local modes of v_P–H_i in zinc-blende InP, by charge", "Local modes of v_P–H_i(0) across hosts"], "method": "Every value is calculated by DFT, and not measured, in the plane-wave PAW program VASP 6.6.1, and is in the meta-GGA r²SCAN unless it's under another method's name. The cell has 64 sites, on the lattice of r²SCAN in our DFT code, with a shifted 2×2×2 k-mesh, a cutoff of 500 eV and the PAW files H_GW, In_d and P_GW. Each run began with a rough one in PBEsol. The form and spin that it starts from were the lowest at this charge in HSE06, in a search of many sites, shapes and spins in our DFT code, on an earlier build, in which this charge is stable for some Fermi levels. That leaves out states whose carrier spreads into the host's bands. Such a search misses a lower form in about 4% of cases. r²SCAN relaxed that start, and moved the light atom (H#1) by ±0.02 Å along three axes. The other force constants began as the perfect supercell's in r²SCAN, with guessed springs for new bonds. Those that a local mode needs were then calculated, by further moves along it, until at least 95% of it lay along calculated moves. That analysis is by our own code. To compare methods, the GGAs PBEsol and RPBE were each set to relax the defect in that cell, and to move it there along the highest of those modes, up to three (only the highest of a degenerate set), allowing for a small change in their shape. All keep that one lattice. Each method's own would change its values. A stretch's anharmonic levels solve Schrödinger's equation on r²SCAN's curve along that mode alone. That leaves out its coupling to bends, rotation and the neighbours' own motion, which matters most for H between two atoms or in a strong hydrogen bond. There is no dispersion term, spin–orbit coupling, temperature or zero-point expansion of the lattice.", "lab_check": "For modes of H, r²SCAN passed a check against 43 measured lines, mostly stretches, in Si, Ge, III–V and II–VI compounds and oxides. Taking the anharmonic fundamental where one is given, it was 3.3% off on average and 12% at worst, and its changes between defects in one host were 15% off, with the right sign in all 61 that were over 3%. Ten of those stretches have only a harmonic value, which was 5% too high on average. With the same anharmonic shifts, HSE06 was about 4% off (mostly too high), PBEsol 6% (mostly too low) and RPBE 3%. Over both H and heavier atoms, 45 isotope shifts were 4.6% off. Most of the measured lines were read in abstracts, reviews and tables, and no mode in a gap of the host's bands was among them.", "known_error": "No larger cell was tried in this host. In silicon, a cell of this size with this k-mesh mostly gave wavenumbers up to 3% lower than one of 216 sites, and another structure for H beside Pt or Ag. Harder PAW files at 950 eV changed 115 defects' modes by 0.5% on average and 7% at most. Moving every atom changed three defects' by at most 0.2%. A mode near a band's edge can count as local in one cell and not in another, and one can be missed if it's weakly localised, above all in a gap, or if it lies mostly on a displaced neighbour. Under 1,000 cm⁻¹ HSE06's values, which come from its forces, are now and then rough. ", "definitions": "A local mode here lies outside the perfect crystal's phonon bands (over 1% above their top, or in a gap and 2.5% clear of them), and has at least 30% of its kinetic energy on the light atoms and their neighbours. The defect's other atoms may have modes of their own, which are given apart, and only where they were calculated and lie over 2% above the bands. The point group is that of the atoms within about 3 Å of the defect, to 0.05 Å. Modes that it makes degenerate are given as one, at their mean, since the cell's shape and its k-points can split them, and can lower the point group too. Wavenumbers are harmonic unless they're called anharmonic, and are for each element's commonest isotope. Whether a mode shows in infrared absorption or Raman scattering isn't calculated. A light atom's force constants and own wavenumbers are with every other atom held, along its three principal axes, and aren't lines of a spectrum. Its quartiles are those of the wavenumbers among which its kinetic energy along that axis is shared once all atoms move. Inside the host's bands these are rough, since they rest mostly on the perfect crystal's force constants, and are no sharp lines. A small v is a vacancy.", "notes": ["A light atom's bond is 1.6% off that of the search, whose cell had 216 sites, so this cell may be too small for it.", "In a cell of 64 sites with one k-point its structure, its electrons or its highest mode changed, so the methods aren't compared there, and HSE06 wasn't run.", "Its values may then still depend on the cell's size and the k-points."], "structure_in_r²SCAN": {"shape": "One H lies between the sites, with 2 In at 2.00 to 2.01 Å. A 4-fold site of P is empty, 1.37 Å from the H. Of the host's other atoms, these have drawn together: In–In from 4.18 to 3.14 Å.", "point_group": "C2v", "atoms_Å": {"H#1": "0.000 0.000 0.000", "In#2": "0.321 -1.396 1.394", "In#3": "0.319 1.404 -1.403"}, "largest_force_left_eV/Å": 0.009}, "electrons_in_r²SCAN": {"net_spin_μB": 0, "least_gap_within_one_spin_at_the_k_point_eV": 1.28, "energies_of_other_net_spins_above_it_unrelaxed_eV": {"2 μB": 1.25}}, "top_of_the_host's_phonon_bands_in_r²SCAN": "341 cm⁻¹, from the force constants of a perfect cell of 216 sites. Those lack the long-range field of the longest longitudinal optical waves, which may lie higher, or in a gap. Without that field a gap among the optical bands can also close, and a mode in it then isn't listed.", "local_modes": [{"r²SCAN_wavenumber_cm⁻¹": 932, "degeneracy": 1, "lies": "173% above the host's phonon bands", "motion": "H#1 moves to and fro between In#2 and In#3, lengthening one distance as it shortens the other: an asymmetric stretch.", "shares_of_its_kinetic_energy": {"H#1": 0.99}, "moves_for_a_longest_of_1": {"H#1": "-0.02 0.70 -0.71"}, "changes_of_bonds_with_those_moves": {"H#1–In#2": 0.99, "H#1–In#3": -0.99}, "direction_of_H#1's_move": "1° from a ⟨110⟩ direction", "isotopes_in_r²SCAN": [{"change": "D in place of H at H#1", "wavenumber_cm⁻¹": 663, "shift_cm⁻¹": -268.7, "ratio_of_H's_to_D's": 1.405}], "anharmonic_in_r²SCAN": {"fundamental_cm⁻¹": "not given, as the stretch pulls on the neighbours too hard for one coordinate to describe it, which makes its harmonic value rough too", "change_in_In#2–H#1_in_Å_and_energy_in_eV": ["-0.476 0.714", "-0.238 0.116", "0.000 0.000", "0.238 0.107", "0.476 0.654"]}, "by_method_cm⁻¹": {"r²SCAN": 932, "PBEsol": 908, "RPBE": 963}, "methods'_range_as_%_of_their_mean": 5.9}, {"r²SCAN_wavenumber_cm⁻¹": 668, "degeneracy": 1, "lies": "96% above the host's phonon bands", "motion": "H#1 moves across its bonds to In#2 and In#3: a bend, or wag.", "shares_of_its_kinetic_energy": {"H#1": 0.99}, "moves_for_a_longest_of_1": {"H#1": "-1.00 -0.01 0.02"}, "changes_of_bonds_with_those_moves": {"H#1–In#2": 0.14, "H#1–In#3": 0.18}, "direction_of_H#1's_move": "1° from a ⟨100⟩ direction", "isotopes_in_r²SCAN": [{"change": "D in place of H at H#1", "wavenumber_cm⁻¹": 475, "shift_cm⁻¹": -192.9, "ratio_of_H's_to_D's": 1.406}], "by_method_cm⁻¹": {"r²SCAN": 668, "PBEsol": 607, "RPBE": 626}, "methods'_range_as_%_of_their_mean": 9.7}, {"r²SCAN_wavenumber_cm⁻¹": 598, "degeneracy": 1, "lies": "75% above the host's phonon bands", "motion": "H#1 moves across its bonds to In#2 and In#3: a bend, or wag.", "shares_of_its_kinetic_energy": {"H#1": 0.98}, "moves_for_a_longest_of_1": {"H#1": "-0.01 -0.71 -0.70"}, "direction_of_H#1's_move": "0° from a ⟨110⟩ direction", "isotopes_in_r²SCAN": [{"change": "D in place of H at H#1", "wavenumber_cm⁻¹": 430, "shift_cm⁻¹": -168.2, "ratio_of_H's_to_D's": 1.391}], "by_method_cm⁻¹": {"r²SCAN": 598, "PBEsol": 552, "RPBE": 554}, "methods'_range_as_%_of_their_mean": 8.1}], "light_atoms_in_r²SCAN": [{"atom": "H#1", "neighbours_Å": {"In#2": 1.999, "In#3": 2.01}, "angle_between_them_°": 162, "principal_axes": [{"axis": "0.02 -0.70 0.71", "force_constant_eV/Å²": 3.19, "own_wavenumber_cm⁻¹": 927, "quartiles_cm⁻¹": [930, 930, 930]}, {"axis": "-1.00 -0.01 0.02", "force_constant_eV/Å²": 1.64, "own_wavenumber_cm⁻¹": 665, "quartiles_cm⁻¹": [670, 670, 670]}, {"axis": "0.00 0.71 0.70", "force_constant_eV/Å²": 1.3, "own_wavenumber_cm⁻¹": 593, "quartiles_cm⁻¹": [600, 600, 600]}], "harmonic_zero_point_energy_saved_by_D_meV": 39}], "bonds_by_method_Å": {"mean from H#1 to In#2 and In#3": {"r²SCAN": 2.005, "PBEsol": 2.009, "RPBE": 2.001}}, "host_crystal": {"primitive_cell_Å": ["2.9534 -2.9534 0.0000", "-2.9534 0.0000 -2.9533", "2.9534 2.9534 0.0000"], "supercell_matrices": {"64 sites": [[-2, -4, -2], [-2, 0, 2], [-2, 0, -2]]}}, "run_times": ["r²SCAN relaxation, force constants and local modes, in VASP, in the small cell, on a 2×2×2 k-mesh (64 atoms): 3,592 s on 32 vCPUs (Intel Xeon).", "r²SCAN relaxation and displacements, in VASP, in the small cell (64 atoms): 1,523 s on 16 vCPUs (AMD EPYC).", "PBEsol relaxation and displacements, in VASP, in the small cell, on a 2×2×2 k-mesh (64 atoms): 1,105 s on 32 vCPUs (Intel Xeon).", "RPBE relaxation and displacements, in VASP, in the small cell, on a 2×2×2 k-mesh (64 atoms): 1,315 s on 32 vCPUs (Intel Xeon).", "r²SCAN single point at another spin, in VASP, in the small cell, on a 2×2×2 k-mesh (64 atoms): 391 s on 32 vCPUs (AMD EPYC)."]}